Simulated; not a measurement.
{"material": "P-3m1 Bi₄GeTe₇(0001) on I4/mcm KInTe₂(100)", "family": "junctions of semiconductors and insulators", "design": {"substrate": "KInTe2", "film": "Bi4GeTe7", "fit": 1}, "method": "Our DFT code. r²SCAN+rVV10 with PAW at 480 eV and a dipole correction, on two stoichiometric slabs that meet at one interface, in vacuum. A metal's slab is about 12 Å thick, and another's about 18 to 22 Å, or less in the densest crystals. The learned potential PET-MAD, with D3, thins the strained film, relaxes each slab's far face, and searches the placings of a few stored endings. It moves a magnetic metal, and some other magnets, only as a whole, and those thin as a usual metal does. For up to three pairs of endings, DFT then relaxes up to 6 Å on each side of the interface, with the rest of the film rigid, and the same atoms of each slab alone. The values are those of the pair with the highest work of separation less the cost of its two cuts, which is the potential's less what the bare slabs gain in DFT. Band edges are the unstrained bulk crystals' in HSE06, plus spin–orbit shifts from r²SCAN in VASP where an element is as heavy as Cu (in a magnet, only with Se, Br, Te or I). They are lined up by the atoms' potentials in each slab's middle, and followed to the interface along any field there. Where a metal's carriers enter r²SCAN's own bands, they are read just behind the relaxed atoms. The crystals were relaxed once beforehand in VASP's r²SCAN+rVV10, and PET-MAD ranked their faces.", "check_against_measurements": {"summary": "The valence offsets were compared with published measurements on 103 pairs, whatever face was measured, and the conduction offsets on 40, many of them derived from measured gaps. They were 0.91 and 0.93 eV off (root mean square). Half of the valence offsets were within 0.38 eV, but 19 missed by over 1 eV, and the worst by 3.9 eV. Sorted afterwards, those with a face that is said to be made neutral by a partly filled plane, or with a warning of a field, did no better than predicting no change, and those with a gap of over 6 eV were about 1.2 eV off. The work and the dipole are unchecked. About a fifth of the library was added after this comparison: most of its magnets, ordered alloys and semimetals, every crystal of over 24 atoms, and those with Pr, Nd or a noble gas.", "properties": {"valence offset": {"bar": "missed, with a mean error in a change of 0.92 eV, against a bar of 0.35 and 1.76 for predicting no change", "least_change_taken_as_resolved": "0.95 eV"}, "conduction offset": {"bar": "missed, with a mean error in a change of 0.70 eV, against a bar of 0.35 and 1.42 for predicting no change", "least_change_taken_as_resolved": "0.95 eV"}}}, "no_result": "The band edges of bulk Bi₄GeTe₇ couldn't be calculated, so no DFT was run on the interface. The electrons did not reach self-consistency.", "run_times": ["structure search with the learned potential PET-MAD and D3 (96 atoms): 143 s on 16 vCPUs (Intel Xeon).", "r²SCAN+rVV10 potentials and edges of a bulk crystal in our DFT code, 2 runs (8 to 12 atoms): 5 to 7 s each on 16 vCPUs (AMD EPYC).", "HSE06 band edges of a bulk crystal in our DFT code, 2 runs (8 to 12 atoms): 10 to 29 s each on 16 vCPUs (AMD EPYC)."]}